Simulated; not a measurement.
{"formula": "RbRhF6", "space_group": "R-3", "property": "magnetic ordering temperature, exchange couplings and magnons", "method": {"name": "r²SCAN fit to collinear orders' energies, with a classical Monte Carlo", "program": "Our DFT code and UppASD 6.0.2", "known_error": "On insulators in our tests, it came within a quarter of the measured ordering temperature for 8 of 17, and was mostly too high."}, "notes": ["These values belong to the calculated collinear order, which may well not be the real one, and another order would have others.", "The couplings are from the energies of collinear orders, with the relaxed crystal held. 16 runs were made, in cells of up to 32 atoms. The k-meshes have 40 to 96 points. The order's distortion, which is averaged out of the structure, is left out of these runs too. It lowers the calculated order, so the model can understate that order's stability and its ordering temperature.", "The model leaves out anisotropy, which can hold a collinear order against a small gain.", "The Curie–Weiss temperature is much rougher than an ordering temperature, and can have the wrong sign where couplings compete.", "A coupling's neighbours are the number of such pairs that an atom of its first site has, on average.", "With the same couplings, quantum spins S would have mean-field and Curie–Weiss temperatures (S + 1)/S times as large as these classical ones.", "The remaining notes are on the crystal's structure and ground state.", "r²SCAN can choose the wrong magnetic order, or give one to a crystal that really has none."], "caution": "Some of these results are doubtful; see the notes after them.", "structure": {"cell": {"a": 7.571, "c": 7.517}, "sites": [["Rb", "3a", 0, 0, 0], ["Rh", "3b", 0, 0, 0.5], ["F", "18f", 0.0567, 0.223, 0.6446]], "relaxed_in": "r²SCAN", "starting_structure": "a guess, made by putting other elements into another crystal's structure, and relaxing or resizing it with learned potentials"}, "values": {"neel_temperature_K": null, "mean_field_temperature_K": null, "curie_weiss_temperature_K": -9.2, "model_keeps_the_order": false, "magnon_bandwidth_meV": null, "mean_spins_with_what_they_induce_μB": {"Rh": 2.0}, "chief_couplings": [{"pair": "Rh–Rh", "distance_Å": 5.04, "neighbours": 6, "spins": "67% opposed", "J_meV": -0.37}, {"pair": "Rh–Rh", "distance_Å": 7.57, "neighbours": 6, "spins": "67% opposed", "J_meV": -0.03}]}, "ground_state": {"method": "r²SCAN", "program": "our DFT code", "energy_above_hull_meV_per_atom": 0, "magnetic_order": "antiferromagnetic"}, "repeats": [{"of": "a fit to the energies of spin orders", "report": ["Where the record gives no value, any figure that this repeat has for it isn't a value either.", "Exchange couplings from the energies of collinear orders, by VASP with r²SCAN, with the relaxed crystal held. 16 runs were made, in cells of up to 32 atoms. The k-meshes have 24 to 50 points. The distortion that the ground state averages out is left out here too. It lowers the ground state's own order, so the model can understate that order's stability and its ordering temperature.", "They are fitted to E = −Σ J e·e over pairs of unit vectors, so a positive J favours parallel spins. There are 5 couplings, out to 9.1 Å, which take in those of longer bonds. Of those, 3 are too small to tell from none, and taken as none. The fit misses the energies by 0.06 meV per spin, over a range of 2.2. So large a misfit could hide weak couplings that matter, so the results are rough. The spins are Rh 2.0 μB, by the orders' net moments. One of the orders lies 0.57 meV per spin below the ground state's own.", "The chief couplings in meV, each with the first atom's number of such neighbours and how their spins lie: Rh–Rh −0.36 (6 at 5.04 Å, 67% opposed), −0.03 (6 at 7.57 Å, 67% opposed).", "All of one atom's couplings add up to: Rh +0.77 meV. In such a sum each counts as positive where it favours this order. In the model, parallel spins lie 1.5 meV per spin above this order, with the structure held. A ground state's lead needn't agree, since there parallel spins relax a structure of their own.", "Cooled in UppASD, the model ends in another collinear order, 0.60 meV per spin below this order. That gain is 61.0% of the cooled state's energy. In that state the Rh–Rh pairs at 5.04 Å that are parallel in this order have a mean cosine of −1.00, and the Rh–Rh pairs at 7.57 Å that are opposed in this order have a mean cosine of +1.00.", "In a classical Monte Carlo (UppASD) the cooled state orders at 5.3 K, against 7.7 K in mean field. Since that state isn't the ground state's order, neither figure counts as a value. The Curie–Weiss temperature is −9.0 K for these classical spins, and would be (S + 1)/S times that for quantum spins S with the same magnons."], "run_times": {"this_calculation": ["UppASD, classical Heisenberg Monte Carlo temperature scan with the model's ground state (2 spins and 12 couplings per cell, supercells of some thousands of spins): 22 s on 16 vCPUs (AMD EPYC)."]}}], "notes_on_the_results": {"notes": ["They are fitted to E = −Σ J e·e over pairs of unit vectors, so a positive J favours parallel spins. There are 5 couplings, out to 9.1 Å, which take in those of longer bonds. Of the couplings, 3 are too small to tell from none, and taken as none. The fit misses the energies by 0.06 meV per spin, where those energies span 2.3 meV per spin. So large a misfit could hide weak couplings that matter, so the results are rough. One of the orders lies 0.59 meV per spin below the calculated order.", "All of one atom's couplings add up to: Rh +0.80 meV. In such a sum each counts as positive where it favours this order. In the model, parallel spins lie 1.6 meV per spin above this order, with the structure held.", "Cooled in UppASD, the model ends in another collinear order, 0.63 meV per spin below this order. That gain is 61.1% of the cooled state's energy. In that state the Rh–Rh pairs at 5.04 Å that are parallel in this order have a mean cosine of −1.00, and the Rh–Rh pairs at 7.57 Å that are opposed in this order have a mean cosine of +1.00.", "In a classical Monte Carlo (UppASD) the cooled state orders at 5.5 K, against 7.9 K in mean field. Since that state isn't the collinear order that was calculated, neither of its temperatures is given as a value.", "The remaining notes are on the crystal's structure and ground state.", "In its magnetic order, a distortion strains the crystal by up to 1.1% and shifts atoms by up to 0.03 Å, which is averaged out in the structure that is given.", "Without a U, the gap in r²SCAN of a compound with moments on an open d shell can be several times too narrow.", "The ground state leaves out spin–orbit coupling, which is strong on Rh, and can change or remove the moments, and with them the order and any gap."]}, "run_times": {"this_property": ["Our DFT code, r²SCAN single point, 14 runs (spin-polarised): from 9 s (16 atoms, 80 k-points) to 48 s (32 atoms, 48 k-points) on 16 vCPUs (Intel Xeon), summing to 4.5 min.", "Our DFT code, r²SCAN single point, 2 runs (16 atoms, 80 k-points, spin-polarised): 12 s each on 4 vCPUs (Intel Xeon).", "UppASD, classical Heisenberg Monte Carlo temperature scan with the model's ground state (2 spins and 12 couplings per cell, supercells of some thousands of spins): 19 s on 16 vCPUs (AMD EPYC).", "Together these used 79 vCPU-minutes."]}}